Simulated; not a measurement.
{"series": "Wet etching by HF₂⁻, with 3 further water molecules: Si(OH)–OSi(OH)₃, with OH or OSi(OH)₃ on the centre", "what_changes": "the number of OSi(OH)₃ groups on the centre", "about": "These values are gathered from the members' own records, and the series may have further members that aren't given here. A pair of members is compared in the methods that have both. The methods disagree on it if two put it in opposite orders, each by more than any stated margin, and it's otherwise too close to tell if one is within that margin. Signs are counted likewise. A percentage is null where the mean size is within the margin. Agreement between methods doesn't show that they're right.", "quantities": [{"quantity": "the free-energy barrier at 25 °C, in kJ/mol, as the largest rise from the separate reactants, their complex or an intermediate", "methods_and_checks": ["Each cluster is a free molecule, whose name gives the bond that breaks after a dash, or as atoms 1 and 2 of its SMILES, and one step's rate isn't a film's etch rate. The functionals' values are def2-TZVPD single points by PySCF 2.15.1, in SMD water unless another continuum is named, on B3LYP-D4's structures, which a learned potential proposed, and with B3LYP-D4's vibrations. Any CCSD(T) is Psi4 1.11's DLPNO, with MP2's correction to the basis limit and ωB97M-V's solvation. The separate reactants are the cluster alone, and the etchant with its waters, each at 1 mol/L but for water, which is pure. Every method's barrier is along the path whose top is the lowest found by ωB97M-V, though it may start from a minimum beside that path, and every method's highest free energy is on that same path, which needn't be the lowest by the other methods. These calculations missed their check against measurements. ωB97M-V's barriers are 13 kJ/mol (17%) off on average for molecules in water, and order 49 of 53 clearly different pairs rightly, but its differences are about as far off as the measured ones are large. Against films' etch rates it's 27 kJ/mol (30%) off for Si, Ge and their compounds, and 44 (54%) too low for metals' oxides. It orders only 24 of 35 clear pairs of films rightly, and wrongly makes nitride faster than silica in dilute HF, and Ge slower than Si in H₂O₂."], "members": [{"member": "Si(OH)₃–OSi(OH)₃", "note": "Associative.", "ωB97M-V": 48.5, "PBE0-D3(BJ)": 51.3, "r²SCAN-D4": 45.5, "LC-ωPBE-D3(BJ)": 54.6, "CCSD(T)": 60.5, "ωB97M-V in C-PCM": 49.4}, {"member": "Si(OSi(OH)₃)(OH)₂–OSi(OH)₃", "note": "Associative.", "ωB97M-V": 42.6, "PBE0-D3(BJ)": 49.1, "r²SCAN-D4": 42.0, "LC-ωPBE-D3(BJ)": 46.4, "ωB97M-V in C-PCM": 44.4}, {"member": "Si(OSi(OH)₃)₂(OH)–OSi(OH)₃", "note": "Associative.", "ωB97M-V": 52.8, "PBE0-D3(BJ)": 58.7, "r²SCAN-D4": 51.1, "LC-ωPBE-D3(BJ)": 57.3, "ωB97M-V in C-PCM": 53.0}], "agreement": {"margin": 4.0, "all methods": {"on_each_member's_sign": {"agree": 3, "disagree": 0}, "on_each_pair's_order": {"agree": 1, "disagree": 0, "too_close_to_tell": 2}}, "PBE0-D3(BJ) against ωB97M-V": {"on_each_member's_sign": {"agree": 3, "disagree": 0}, "on_each_pair's_order": {"agree": 2, "disagree": 0, "too_close_to_tell": 1}, "mean_difference": 5.07, "mean_absolute_difference_as_percent_of_the_mean_size": 10.6, "mean_absolute_difference_in_changes_between_members_as_percent_of_their_mean_size": 36.3}, "r²SCAN-D4 against ωB97M-V": {"on_each_member's_sign": {"agree": 3, "disagree": 0}, "on_each_pair's_order": {"agree": 2, "disagree": 0, "too_close_to_tell": 1}, "mean_difference": -1.77, "mean_absolute_difference_as_percent_of_the_mean_size": 3.7, "mean_absolute_difference_in_changes_between_members_as_percent_of_their_mean_size": 23.5}, "LC-ωPBE-D3(BJ) against ωB97M-V": {"on_each_member's_sign": {"agree": 3, "disagree": 0}, "on_each_pair's_order": {"agree": 2, "disagree": 0, "too_close_to_tell": 1}, "mean_difference": 4.8, "mean_absolute_difference_as_percent_of_the_mean_size": 10.0, "mean_absolute_difference_in_changes_between_members_as_percent_of_their_mean_size": 22.5}, "ωB97M-V in C-PCM against ωB97M-V": {"on_each_member's_sign": {"agree": 3, "disagree": 0}, "on_each_pair's_order": {"agree": 2, "disagree": 0, "too_close_to_tell": 1}, "mean_difference": 0.967, "mean_absolute_difference_as_percent_of_the_mean_size": 2.0, "mean_absolute_difference_in_changes_between_members_as_percent_of_their_mean_size": 15.7}}}, {"quantity": "the path's highest free energy above the separate reactants at 25 °C, in kJ/mol", "methods_and_checks": ["Each cluster is a free molecule, whose name gives the bond that breaks after a dash, or as atoms 1 and 2 of its SMILES, and one step's rate isn't a film's etch rate. The functionals' values are def2-TZVPD single points by PySCF 2.15.1, in SMD water unless another continuum is named, on B3LYP-D4's structures, which a learned potential proposed, and with B3LYP-D4's vibrations. Any CCSD(T) is Psi4 1.11's DLPNO, with MP2's correction to the basis limit and ωB97M-V's solvation. The separate reactants are the cluster alone, and the etchant with its waters, each at 1 mol/L but for water, which is pure. Every method's barrier is along the path whose top is the lowest found by ωB97M-V, though it may start from a minimum beside that path, and every method's highest free energy is on that same path, which needn't be the lowest by the other methods. These calculations missed their check against measurements. ωB97M-V's barriers are 13 kJ/mol (17%) off on average for molecules in water, and order 49 of 53 clearly different pairs rightly, but its differences are about as far off as the measured ones are large. Against films' etch rates it's 27 kJ/mol (30%) off for Si, Ge and their compounds, and 44 (54%) too low for metals' oxides. It orders only 24 of 35 clear pairs of films rightly, and wrongly makes nitride faster than silica in dilute HF, and Ge slower than Si in H₂O₂."], "members": [{"member": "Si(OH)₃–OSi(OH)₃", "ωB97M-V": 48.5, "PBE0-D3(BJ)": 44.0, "r²SCAN-D4": 32.7, "LC-ωPBE-D3(BJ)": 54.6, "CCSD(T)": 60.5, "ωB97M-V in C-PCM": 43.9}, {"member": "Si(OSi(OH)₃)(OH)₂–OSi(OH)₃", "ωB97M-V": 39.1, "PBE0-D3(BJ)": 37.1, "r²SCAN-D4": 24.0, "LC-ωPBE-D3(BJ)": 46.4, "ωB97M-V in C-PCM": 32.7}, {"member": "Si(OSi(OH)₃)₂(OH)–OSi(OH)₃", "ωB97M-V": 52.8, "PBE0-D3(BJ)": 50.8, "r²SCAN-D4": 36.4, "LC-ωPBE-D3(BJ)": 57.3, "ωB97M-V in C-PCM": 49.7}], "agreement": {"margin": 4.0, "all methods": {"on_each_member's_sign": {"agree": 3, "disagree": 0}, "on_each_pair's_order": {"agree": 2, "disagree": 0, "too_close_to_tell": 1}}, "PBE0-D3(BJ) against ωB97M-V": {"on_each_member's_sign": {"agree": 3, "disagree": 0}, "on_each_pair's_order": {"agree": 3, "disagree": 0}, "mean_difference": -2.83, "mean_absolute_difference_as_percent_of_the_mean_size": 6.1, "mean_absolute_difference_in_changes_between_members_as_percent_of_their_mean_size": 18.2}, "r²SCAN-D4 against ωB97M-V": {"on_each_member's_sign": {"agree": 3, "disagree": 0}, "on_each_pair's_order": {"agree": 2, "disagree": 0, "too_close_to_tell": 1}, "mean_difference": -15.8, "mean_absolute_difference_as_percent_of_the_mean_size": 33.7, "mean_absolute_difference_in_changes_between_members_as_percent_of_their_mean_size": 9.5}, "LC-ωPBE-D3(BJ) against ωB97M-V": {"on_each_member's_sign": {"agree": 3, "disagree": 0}, "on_each_pair's_order": {"agree": 2, "disagree": 0, "too_close_to_tell": 1}, "mean_difference": 5.97, "mean_absolute_difference_as_percent_of_the_mean_size": 12.7, "mean_absolute_difference_in_changes_between_members_as_percent_of_their_mean_size": 20.4}, "ωB97M-V in C-PCM against ωB97M-V": {"on_each_member's_sign": {"agree": 3, "disagree": 0}, "on_each_pair's_order": {"agree": 3, "disagree": 0}, "mean_difference": -4.7, "mean_absolute_difference_as_percent_of_the_mean_size": 10.0, "mean_absolute_difference_in_changes_between_members_as_percent_of_their_mean_size": 24.1}}}]}